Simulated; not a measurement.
{"series": "Adsorption of H2S and the thiols, RSH, on amorphous SiO₂ with 4.1 Si–CH₃ per nm², beyond DFT", "what_changes": "the group R", "about": "These values are gathered from the members' own records, and the series may have further members that aren't given here. A pair of members is compared in the methods that have both. The methods disagree on it if two put it in opposite orders, each by more than any stated margin, and it's otherwise too close to tell if one is within that margin. Signs are counted likewise. A percentage is null where the mean size is within the margin. Agreement between methods doesn't show that they're right.", "quantities": [{"quantity": "adsorption energy, in eV", "methods_and_checks": ["Plane-wave PAW DFT, with one adsorbate in a periodic slab's cell. A learned potential proposed the poses, r²SCAN+rVV10 relaxed the best, and the other functionals took its lowest structure, which they relaxed again on metals and left as it was elsewhere, so another form may be lower in them. Each value is for the lowest structure found in which the adsorbate stays whole, counted from the clean slab and the free adsorbate, and is negative for binding. A member that reacted in every start, or in effect in its lowest structure, is missing. Reactions weren't searched for and no barrier was calculated, so a member with no remark on a lower product may be only metastable too. Members can also differ in their cell, as each one's coverage shows, and unlike surfaces in their slab's thickness and in how fully they're ended. The methods beyond DFT are single points on r²SCAN+rVV10's structures. The RPA takes the whole slab and PBEsol's orbitals, and rSE adds renormalised single excitations. A CCSD(T)-corrected value is RPA+rSE's on the slab, or failing that r²SCAN+rVV10's, plus CCSD(T)'s difference from it on a capped cluster."], "members": [{"member": "H2S", "note": "0.7 per nm²; no bond to the surface, reaching below the outermost atoms; in r²SCAN+rVV10 its class is unchecked against measurements; in CCSD(T) its class is unchecked against measurements", "CCSD(T)-corrected": -0.34, "RPA+rSE": -0.35, "RPA": -0.28, "r²SCAN+rVV10": -0.36, "rev-vdW-DF2": -0.37, "RPBE-D3": -0.4, "HSE06-D3": -0.44, "ωB97M-V": -0.38}, {"member": "EtSH", "note": "0.7 per nm²; no bond to the surface, reaching below the outermost atoms; in r²SCAN+rVV10 its class is unchecked against measurements; in CCSD(T) its class is unchecked against measurements", "CCSD(T)-corrected": -0.48, "RPA+rSE": -0.49, "RPA": -0.39, "r²SCAN+rVV10": -0.51, "rev-vdW-DF2": -0.51, "RPBE-D3": -0.55, "HSE06-D3": -0.63, "ωB97M-V": -0.57}], "agreement": {"margin": 0.05, "all methods": {"on_each_member's_sign": {"agree": 2, "disagree": 0}, "on_each_pair's_order": {"agree": 1, "disagree": 0}}, "RPA+rSE against CCSD(T)-corrected": {"on_each_member's_sign": {"agree": 2, "disagree": 0}, "on_each_pair's_order": {"agree": 1, "disagree": 0}, "mean_difference": -0.01, "mean_absolute_difference_as_percent_of_the_mean_size": 2.4, "mean_absolute_difference_in_changes_between_members_as_percent_of_their_mean_size": 0.0}, "RPA against CCSD(T)-corrected": {"on_each_member's_sign": {"agree": 2, "disagree": 0}, "on_each_pair's_order": {"agree": 1, "disagree": 0}, "mean_difference": 0.075, "mean_absolute_difference_as_percent_of_the_mean_size": 18.3, "mean_absolute_difference_in_changes_between_members_as_percent_of_their_mean_size": 21.4}, "r²SCAN+rVV10 against CCSD(T)-corrected": {"on_each_member's_sign": {"agree": 2, "disagree": 0}, "on_each_pair's_order": {"agree": 1, "disagree": 0}, "mean_difference": -0.025, "mean_absolute_difference_as_percent_of_the_mean_size": 6.1, "mean_absolute_difference_in_changes_between_members_as_percent_of_their_mean_size": 7.1}, "rev-vdW-DF2 against CCSD(T)-corrected": {"on_each_member's_sign": {"agree": 2, "disagree": 0}, "on_each_pair's_order": {"agree": 1, "disagree": 0}, "mean_difference": -0.03, "mean_absolute_difference_as_percent_of_the_mean_size": 7.3, "mean_absolute_difference_in_changes_between_members_as_percent_of_their_mean_size": 0.0}, "RPBE-D3 against CCSD(T)-corrected": {"on_each_member's_sign": {"agree": 2, "disagree": 0}, "on_each_pair's_order": {"agree": 1, "disagree": 0}, "mean_difference": -0.065, "mean_absolute_difference_as_percent_of_the_mean_size": 15.9, "mean_absolute_difference_in_changes_between_members_as_percent_of_their_mean_size": 7.1}, "HSE06-D3 against CCSD(T)-corrected": {"on_each_member's_sign": {"agree": 2, "disagree": 0}, "on_each_pair's_order": {"agree": 1, "disagree": 0}, "mean_difference": -0.125, "mean_absolute_difference_as_percent_of_the_mean_size": 30.5, "mean_absolute_difference_in_changes_between_members_as_percent_of_their_mean_size": 35.7}, "ωB97M-V against CCSD(T)-corrected": {"on_each_member's_sign": {"agree": 2, "disagree": 0}, "on_each_pair's_order": {"agree": 1, "disagree": 0}, "mean_difference": -0.065, "mean_absolute_difference_as_percent_of_the_mean_size": 15.9, "mean_absolute_difference_in_changes_between_members_as_percent_of_their_mean_size": 35.7}}}]}